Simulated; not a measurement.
{"material": "R-3m NaLuS₂(0001) on Pnnm InS(010)", "family": "junctions of semiconductors and insulators", "design": {"substrate": "InS", "film": "NaLuS2", "fit": 1}, "method": "One abrupt interface between two stoichiometric slabs in vacuum, at 0 K, with the film strained to the substrate. Indices are on the axes of each space group's standard setting. Each crystal was relaxed beforehand in r²SCAN+rVV10 in VASP. The learned potential PET-MAD ranked its faces and endings, and with D3 chose the arrangement, and but for magnetic metals and some other magnets set the film's thinning and inner displacements and each slab's far face, which DFT holds as they are. r²SCAN+rVV10 in our DFT code (PAW, 480 eV, dipole correction) relaxed up to 6 Å on each side of the interface, and the same atoms of each slab alone, for up to three pairs of endings. The values are those of the pair with the highest work of separation less the cost of its two cuts, which is the potential's less what the bare slabs gain in DFT. Band edges are those of the unstrained bulk crystals in HSE06, plus any spin–orbit shift from r²SCAN in VASP, lined up by the atoms' potentials in each slab's middle, and followed to the interface along any field there.", "check_against_measurements": {"summary": "The valence offsets were compared with published measurements on 103 pairs, whatever face was measured, and the conduction offsets on 40, many of them derived from measured gaps. They were 0.91 and 0.93 eV off (root mean square). Half of the valence offsets were within 0.38 eV, but 19 missed by over 1 eV, and the worst by 3.9 eV. Sorted afterwards, those with a face that is said to be made neutral by a partly filled plane, or with a warning of a field, did no better than predicting no change, and those with a gap of over 6 eV were about 1.2 eV off. The work and the dipole are unchecked. About a fifth of the library was added after this comparison: most of its magnets, ordered alloys and semimetals, every crystal of over 24 atoms, and those with Pr, Nd or a noble gas.", "properties": {"valence offset": {"bar": "missed, with a mean error in a change of 0.92 eV, against a bar of 0.35 and 1.76 for predicting no change", "least_change_taken_as_resolved": "0.95 eV"}, "conduction offset": {"bar": "missed, with a mean error in a change of 0.70 eV, against a bar of 0.35 and 1.42 for predicting no change", "least_change_taken_as_resolved": "0.95 eV"}}}, "known_limit": "Where our DFT code holds a lanthanide's 4f shell in the core, it uses pslibrary's PAW files with an added f projector. That projector was set by agreement with VASP, so a repeat in VASP isn't wholly independent.", "warnings": ["The 4f electrons of Lu are held in the core, as for a trivalent atom, by pslibrary's PAW files with an added f projector that was set by agreement with VASP.", "Nothing tests how far the two crystals would react in time, or whether this interface could be grown. Other faces, endings or oxygen contents can give very different values."], "caution": "Some of these results are doubtful; see the notes after them.", "substrate": {"formula": "InS", "space_group": "Pnnm", "lattice_lengths_A": [4.488, 10.7, 3.954], "face": "(010)", "cells_in_the_ending": 1, "outer_planes_before_relaxing": "S, In at 0.4 Å, In at 2.9 Å", "on_the_relaxed_bare_face": "each element's outermost atom lies at a depth of 0.0 Å for S and 1.0 Å for In", "hse06_gap_eV": 1.89, "r2scan_rvv10_gap_without_spin_orbit_coupling_eV": 1.48, "spin_orbit_coupling_included": true, "bare_ionisation_energy_eV": 6.9, "bare_electron_affinity_eV": 5.01}, "film": {"formula": "NaLuS2", "space_group": "R-3m", "lattice_lengths_A": [3.865, 3.865, 19.616], "face": "(0001)", "cells_in_the_ending": 2, "outer_planes_before_relaxing": "Na, S₂ at 1.8 Å", "on_the_relaxed_bare_face": "each element's outermost atom lies at a depth of 0.0 Å for Na, 1.4 Å for S and 2.8 Å for Lu", "note": "The lattice lengths are the unstrained crystal's, and the bare levels the strained film's.", "hse06_gap_eV": 3.25, "r2scan_rvv10_gap_without_spin_orbit_coupling_eV": 2.73, "spin_orbit_coupling_included": true, "bare_ionisation_energy_eV": 3.61, "bare_electron_affinity_eV": 0.36}, "fit": "4 cells of NaLuS₂(0001) on 3 of InS(010), with [11-20] along [001], in 53.2 Å² and 108 atoms; the film is strained by +2.3% and +0.6% in the plane and −0.9% along its normal", "values": {"valence_offset_eV": 1.58, "conduction_offset_eV": 2.94, "work_of_separation_J_per_m2": 0.3, "shortest_distance_across_A": 2.89, "interface_dipole_eV": -1.7, "alignment": "staggered (type II), with the lower conduction edge in InS and the higher valence edge in NaLuS₂"}, "standard_errors": {"valence_offset_eV": 0.2, "conduction_offset_eV": 0.2, "interface_dipole_eV": 0.2}, "definitions": {"valence_offset_eV": "The film's valence edge less the substrate's.", "conduction_offset_eV": "The film's conduction edge less the substrate's.", "work_of_separation_J_per_m2": "The energy to part the interface into two relaxed slabs, with the film still strained.", "shortest_distance_across_A": "The shortest distance between an atom of the substrate and one of the film.", "interface_dipole_eV": "How far joining raises the film's levels against the substrate's, from where a common vacuum level puts them.", "standard_errors": "Rough allowances for tied endings, a field in a slab, charge in r²SCAN's bands or a semimetal's gap on the k-mesh. They aren't statistical, and leave out the method's own error."}, "search": ["the learned potential PET-MAD, with D3's dispersion, relaxed 32 placings, and has a work of separation of 0.54 J/m² for this one", "InS ends, before relaxing and in one cell of its face, in S, In at 0.4 Å, In at 2.9 Å", "NaLuS₂(0001) is made neutral by a partly filled outer plane, and ends, before relaxing and in 2 cells of its face, in Na, S₂ at 1.8 Å"], "other_endings": [], "bonding": "shortest distance across 2.89 Å (Na–S, the film's atom first); contacts within 1.17 times their covalent radii and 0.7 Å of both atoms' shortest: Na–S 5.6 per nm² at 2.89–3.00 Å", "structure": {"cell_A": [[3.954, 0.0, 0.0], [0.0, 13.463, 0.0], [0.0, 0.0, 60.48]], "symbols": "S In In S S In In S S In In S S In In S S In In S S In In S S In In S S In In S S In In S S In In S S In In S S In In S S In In S S In In S S In In S Na S S Lu Lu S S Na Na S S Lu Lu S S Na Na S S Lu Lu S S Na Na S S Lu Lu S S Na Na S S Lu Lu S S Na Na S S Lu Lu S S Na", "substrate_atoms": 60, "positions_from_the_learned_potential_A": [[1.96, 1.84, 6.9], [3.94, 0.79, 7.88], [0.0, 3.92, 10.31], [1.98, 2.33, 10.65], [0.0, 0.08, 12.74], [1.98, 1.68, 13.1], [1.98, 2.8, 15.65], [0.0, 4.4, 16.01], [1.98, 2.16, 18.09], [0.0, 0.56, 18.45], [0.0, 3.93, 21.0], [1.98, 2.33, 21.36], [0.0, 0.08, 23.44], [1.98, 1.68, 23.8], [1.98, 2.8, 26.35], [0.0, 4.4, 26.71], [2.15, 1.89, 28.84], [0.21, 0.14, 29.16], [3.0, 3.16, 30.98], [1.04, 2.24, 32.35], [1.96, 6.33, 6.9], [3.94, 5.27, 7.88], [0.0, 8.41, 10.31], [1.98, 6.82, 10.65], [0.0, 4.57, 12.74], [1.98, 6.17, 13.1], [1.98, 7.29, 15.65], [0.0, 8.89, 16.01], [1.98, 6.65, 18.09], [0.0, 5.05, 18.45], [0.0, 8.42, 21.0], [1.98, 6.82, 21.36], [0.0, 4.57, 23.44], [1.98, 6.17, 23.8], [1.98, 7.29, 26.35], [0.0, 8.89, 26.71], [1.88, 6.72, 28.89], [3.86, 5.16, 29.16], [3.27, 9.18, 31.85], [1.31, 8.34, 33.01], [1.96, 10.81, 6.9], [3.94, 9.76, 7.88], [0.0, 12.9, 10.31], [1.98, 11.3, 10.65], [0.0, 9.06, 12.74], [1.98, 10.66, 13.1], [1.98, 11.78, 15.65], [0.0, 13.38, 16.01], [1.98, 11.13, 18.09], [0.0, 9.54, 18.45], [0.0, 12.9, 21.0], [1.98, 11.3, 21.36], [0.0, 9.06, 23.44], [1.98, 10.66, 23.8], [1.98, 11.78, 26.35], [0.0, 13.38, 26.71], [1.93, 11.18, 28.79], [3.9, 9.51, 29.16], [0.82, 13.09, 31.8], [2.81, 11.86, 32.76], [1.15, 10.6, 53.58], [1.15, 8.37, 52.18], [3.12, 11.73, 52.23], [1.14, 12.87, 50.75], [3.12, 9.46, 50.72], [1.14, 10.61, 49.28], [3.12, 7.21, 49.27], [3.12, 11.71, 47.5], [1.14, 8.35, 47.5], [3.12, 9.48, 45.72], [1.14, 12.84, 45.72], [3.12, 7.23, 44.27], [1.15, 10.59, 44.27], [3.12, 11.71, 42.81], [1.14, 8.34, 42.81], [1.14, 12.84, 41.03], [3.12, 9.47, 41.03], [1.14, 10.57, 39.32], [3.13, 7.22, 39.31], [1.15, 8.31, 37.8], [3.12, 11.71, 37.83], [1.14, 12.8, 36.4], [3.13, 9.46, 36.41], [1.17, 10.54, 34.82], [1.15, 3.86, 53.58], [1.15, 1.64, 52.18], [3.12, 5.0, 52.23], [1.14, 6.14, 50.75], [3.12, 2.73, 50.72], [1.14, 3.88, 49.28], [3.12, 0.48, 49.27], [3.12, 4.98, 47.5], [1.14, 1.62, 47.5], [3.12, 2.74, 45.72], [1.14, 6.11, 45.72], [3.12, 0.5, 44.27], [1.15, 3.86, 44.27], [3.12, 4.98, 42.81], [1.14, 1.61, 42.81], [1.14, 6.11, 41.03], [3.12, 2.74, 41.03], [1.14, 3.83, 39.3], [3.12, 0.51, 39.3], [1.14, 1.58, 37.78], [3.12, 4.99, 37.83], [1.14, 6.07, 36.4], [3.11, 2.73, 36.35], [1.13, 3.83, 34.82]], "relaxed_positions_A": [[1.96, 1.84, 6.9], [3.94, 0.79, 7.88], [0.0, 3.92, 10.31], [1.98, 2.33, 10.65], [0.0, 0.08, 12.74], [1.98, 1.68, 13.1], [1.98, 2.8, 15.65], [0.0, 4.4, 16.01], [1.98, 2.16, 18.09], [0.0, 0.56, 18.45], [0.0, 3.93, 21.0], [1.98, 2.33, 21.36], [0.0, 0.08, 23.44], [1.98, 1.68, 23.8], [1.98, 2.8, 26.35], [0.0, 4.4, 26.71], [2.11, 1.9, 28.8], [0.18, 0.12, 29.19], [3.02, 3.15, 30.98], [1.06, 2.25, 32.36], [1.96, 6.33, 6.9], [3.94, 5.27, 7.88], [0.0, 8.41, 10.31], [1.98, 6.82, 10.65], [0.0, 4.57, 12.74], [1.98, 6.17, 13.1], [1.98, 7.29, 15.65], [0.0, 8.89, 16.01], [1.98, 6.65, 18.09], [0.0, 5.05, 18.45], [0.0, 8.42, 21.0], [1.98, 6.82, 21.36], [0.0, 4.57, 23.44], [1.98, 6.17, 23.8], [1.98, 7.29, 26.35], [0.0, 8.89, 26.71], [1.89, 6.72, 28.86], [3.87, 5.14, 29.17], [3.26, 9.2, 31.89], [1.3, 8.33, 33.02], [1.96, 10.81, 6.9], [3.94, 9.76, 7.88], [0.0, 12.9, 10.31], [1.98, 11.3, 10.65], [0.0, 9.06, 12.74], [1.98, 10.66, 13.1], [1.98, 11.78, 15.65], [0.0, 13.38, 16.01], [1.98, 11.13, 18.09], [0.0, 9.54, 18.45], [0.0, 12.9, 21.0], [1.98, 11.3, 21.36], [0.0, 9.06, 23.44], [1.98, 10.66, 23.8], [1.98, 11.78, 26.35], [0.0, 13.38, 26.71], [1.92, 11.18, 28.77], [3.89, 9.5, 29.18], [0.79, 13.1, 31.87], [2.78, 11.83, 32.74], [1.15, 10.58, 53.6], [1.15, 8.35, 52.2], [3.12, 11.71, 52.25], [1.15, 12.85, 50.77], [3.12, 9.44, 50.74], [1.15, 10.6, 49.29], [3.12, 7.2, 49.29], [3.12, 11.7, 47.52], [1.15, 8.33, 47.52], [3.12, 9.46, 45.74], [1.15, 12.83, 45.74], [3.12, 7.21, 44.28], [1.15, 10.58, 44.28], [3.12, 11.69, 42.82], [1.15, 8.33, 42.82], [1.15, 12.82, 41.04], [3.12, 9.46, 41.04], [1.15, 10.57, 39.27], [3.13, 7.21, 39.28], [1.15, 8.3, 37.8], [3.12, 11.71, 37.81], [1.14, 12.79, 36.36], [3.14, 9.43, 36.39], [1.17, 10.51, 34.9], [1.15, 3.85, 53.6], [1.15, 1.62, 52.2], [3.12, 4.98, 52.25], [1.15, 6.12, 50.77], [3.12, 2.71, 50.74], [1.15, 3.87, 49.29], [3.12, 0.47, 49.29], [3.12, 4.97, 47.52], [1.15, 1.6, 47.52], [3.12, 2.73, 45.74], [1.15, 6.09, 45.74], [3.12, 0.48, 44.28], [1.15, 3.85, 44.28], [3.12, 4.96, 42.82], [1.15, 1.6, 42.82], [1.15, 6.09, 41.04], [3.12, 2.72, 41.04], [1.15, 3.82, 39.26], [3.12, 0.5, 39.25], [1.14, 1.56, 37.77], [3.12, 4.97, 37.81], [1.15, 6.06, 36.38], [3.12, 2.71, 36.32], [1.14, 3.83, 34.89]], "largest_force_eV_per_A": 0.015}, "notes_on_the_results": {"warnings": ["NaLuS₂'s bare levels, and so the dipole, are those of its partly filled plane, and may be far from a real surface's. So may the line-up, where the crystals hardly bond.", "In r²SCAN's narrower gaps the two crystals' bands overlap, so charge that passes between them may make the offsets too small.", "The joined cell has rearranged, moving an atom of S in InS by 1.9 Å, and another search could end elsewhere.", "Alone, the slab of InS has rearranged, moving an atom of S by 2.0 Å, much as in the joined cell. Its bare levels are that slab's, and the work is measured against it."]}, "run_times": ["structure search with the learned potential PET-MAD and D3 (108 atoms): 168 s on 16 vCPUs (AMD EPYC).", "r²SCAN+rVV10 potentials and edges of a bulk crystal in our DFT code (8 atoms): 10 s on 16 vCPUs (Intel Xeon).", "HSE06 band edges of a bulk crystal in our DFT code (8 atoms): 8 s on 16 vCPUs (AMD EPYC).", "r²SCAN+rVV10 potentials and edges of a bulk crystal in our DFT code (4 atoms): 4 s on 16 vCPUs (AMD EPYC).", "HSE06 band edges of a bulk crystal in our DFT code (4 atoms): 17 s on 16 vCPUs (AMD EPYC).", "r²SCAN+rVV10 relaxation of a slab in our DFT code, 2 runs (48 to 108 atoms): 135 to 1,420 s each on 16 vCPUs (AMD EPYC, Intel Xeon).", "r²SCAN+rVV10 single point of a slab in our DFT code, 2 runs (48 to 108 atoms): 38 to 606 s each on 16 vCPUs (AMD EPYC, Intel Xeon).", "r²SCAN+rVV10 relaxation of a slab in our DFT code (60 atoms): 146 s on 16 vCPUs (Intel Xeon).", "r²SCAN+rVV10 single point of a slab in our DFT code (60 atoms): 109 s on 16 vCPUs (Intel Xeon)."]}